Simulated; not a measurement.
{"formula": "Y10Al4Ge11", "space_group": "C2/m", "property": "Bader charges", "method": {"name": "r²SCAN, with Bader's analysis of the density", "program": "our DFT code", "known_error": "In our tests on over 100 crystals, our DFT code's and VASP's mean charges of an element differed by 0.01 e in the median, and by about 0.3 e at most, in perchlorates, where our DFT code's match a calculation with all the electrons."}, "notes": ["Sites are numbered by element in the order of the structure's list, and are given only where an element's atoms differ by 0.05 e or more.", "A Bader charge is not an oxidation state: in a salt it's usually smaller, and in an alloy it also counts how the atoms share the space.", "Our own script averages the atoms' charges, and gives any maximum of the density on a bond between two like atoms of a non-metal or metalloid to those atoms.", "Electrons between the atoms, as in an electride, count as an atom's unless the density has a maximum there."], "values": {"mean_charges_e": {"Y": 1.57, "Al": 0.53, "Ge": -1.62}, "charges_of_unlike_sites_e": {"Y1": 1.57, "Y2": 1.55, "Y3": 1.55, "Y4": 1.61, "Y5": 1.55, "Ge1": -0.76, "Ge2": -1.8, "Ge3": -1.8, "Ge4": -1.8, "Ge5": -1.31, "Ge6": -1.81}, "mean_basin_volumes_Å3": {"Y": 16.6, "Al": 17.2, "Ge": 27.3}}, "structure": {"cell": {"a": 10.571, "b": 4.085, "c": 25.057, "beta": 98.52}, "sites": [["Y", "4i", 0.0921, 0, 0.1441], ["Y", "4i", 0.1293, 0, 0.4579], ["Y", "4i", 0.26, 0, 0.7411], ["Y", "4i", 0.3481, 0, 0.0565], ["Y", "4i", 0.4811, 0, 0.3432], ["Al", "4i", 0.1945, 0, 0.5995], ["Al", "4i", 0.4159, 0, 0.2025], ["Ge", "2a", 0, 0, 0], ["Ge", "4i", 0.0278, 0, 0.2584], ["Ge", "4i", 0.1916, 0, 0.8545], ["Ge", "4i", 0.1952, 0, 0.3443], ["Ge", "4i", 0.3638, 0, 0.9386], ["Ge", "4i", 0.4155, 0, 0.4569]], "relaxed_in": "r²SCAN", "starting_structure": "a guess, made by putting other elements into another crystal's structure, and relaxing or resizing it with learned potentials"}, "ground_state": {"method": "r²SCAN", "program": "our DFT code", "energy_above_hull_meV_per_atom": 10, "magnetic_order": "none"}, "run_times": {"this_property": ["Our DFT code, r²SCAN single point with Bader charges (25 atoms, 192 k-points): 35 s on 16 vCPUs (AMD EPYC)."]}}